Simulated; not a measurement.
{"formula": "Ga4SnTe7", "space_group": "Pc", "property": "band gap", "method": {"name": "HSE06, without phonons or spin–orbit coupling, but for the values that name the coupling", "program": "dft", "known_error": "In our tests on 150 semiconductors to which it gave 1 to 4 eV, HSE06 missed the measured gap by 0.3 eV on average, and was up to about 1 eV too narrow in ionic ones."}, "notes": ["HSE06's band edges were sought on its k-mesh, at points where the ground state's bands lie at or near their edges, and where its own levels pointed to a narrower gap. So a place that symmetry doesn't fix is usually taken from those bands, and is only rough.", "The change that spin–orbit coupling makes to the gap is from HSE06 made self-consistent with it.", "HSE06's band edges weren't searched for again with the coupling, so its gap with that may really be narrower.", "In our tests on 16 gaps under 4 eV, HSE06 with the coupling was 0.2 eV narrower than measured on average, and it can be 1 eV narrower in an ionic crystal.", "Coordinates of k are in the reciprocal axes of the conventional cell."], "caution": "The crystal's structure or ground state is in some doubt; see the notes after the results.", "structure": {"cell": {"a": 8.204, "b": 7.231, "c": 14.153, "beta": 107.3}, "sites": [["Ga", "2a", 0, 0.0647, 0], ["Ga", "2a", 0.2492, 0.422, 0.5067], ["Ga", "2a", 0.3742, 0.2462, 0.2438], ["Ga", "2a", 0.5014, 0.0746, 0.0039], ["Sn", "2a", 0.8479, 0.3557, 0.1941], ["Te", "2a", 0.0914, 0.0521, 0.1946], ["Te", "2a", 0.2083, 0.2473, 0.921], ["Te", "2a", 0.378, 0.4116, 0.696], ["Te", "2a", 0.4908, 0.2687, 0.4407], ["Te", "2a", 0.6126, 0.0474, 0.1987], ["Te", "2a", 0.7274, 0.2736, 0.9544], ["Te", "2a", 0.9504, 0.2727, 0.4311]], "relaxed_in": "r²SCAN+rVV10", "starting_structure": "a guess, made by putting other elements into another crystal's structure, and relaxing or resizing it with learned potentials"}, "values": {"band_gap_eV": 1.69, "gap_type": "indirect", "valence_top_at": "Γ", "conduction_bottom_at": "near k = (0.01, 0.5, −0.46)", "least_direct_gap_eV": 1.79, "least_direct_gap_at": "Γ", "band_gap_with_spin_orbit_eV": 1.49, "least_direct_gap_with_spin_orbit_eV": 1.57}, "ground_state": {"method": "r²SCAN+rVV10", "program": "dft", "energy_above_hull_meV_per_atom": 14, "band_gap_eV": 1.3, "band_gap_with_spin_orbit_eV": 1.14, "magnetic_order": "none"}, "notes_on_the_results": {"notes": ["The remaining notes are on the crystal's structure and ground state.", "The ground state's band edges weren't searched for again with spin–orbit coupling, so its gap with that may be too wide."]}, "run_times": {"this_property": ["HSE06 single point with band energies, 2 runs (24 atoms): 61 s (9 k-points, bands at 1 k-point) and 66 s (12 k-points, bands at 9 k-points) on 32 vCPUs.", "HSE06+SOC single point with band energies (24 atoms, 9 k-points, bands at 1 k-point): 2.3 min on 32 vCPUs (AMD EPYC).", "Together these used 2.4 vCPU-hours."]}}